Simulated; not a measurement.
{"interface": "coincidence interface of Rh(111) with two sheets of graphene", "series": ["Clean interfaces of Rh(111) with liners and caps", "Clean interfaces of conductors with two sheets of graphene"], "method": "Plane-wave PAW r²SCAN+rVV10 in our DFT code, at 0 K, with a smooth cutoff centred on 450 eV. The cell is a superlattice of 155 atoms and 81 Å², with no vacuum. The wire, Rh, has its own lattice, and its partner is strained to fit. The atoms and the period were relaxed with 3×3 k-points in the plane and 0.25 eV of Gaussian smearing. The works are from single points with 5×5 k-points and 0.2 eV, extrapolated to no smearing, each with a search for lower electronic states, magnetic ones included. The superlattice's k-points are staggered along z on purpose, for which our DFT code can warn of an asymmetric mesh. A parted cell has 13 Å of vacuum and a dipole correction, and was shaken and relaxed, with the atoms at the superlattice's second interface held. No reconstruction of a bare face was searched for. r²SCAN, rev-vdW-DF2 and RPBE+D4 are single points on those structures, scaled to their own volumes of Rh.", "search": "The learned potentials PET-MAD-XS and PET-MAD proposed forms of a slab, in two independent searches. They made 58 relaxations and 96 short anneals, over translations of one crystal and over the number of Rh atoms at the interface. DFT's low forms then had 16 anneals of 20 ps on another learned potential. The orientation and the partner's termination were chosen, and not searched. The interface was kept sharp, so mixing and reaction weren't tried. r²SCAN+rVV10 relaxed 16 of the forms. The lowest (on the finer mesh, where several were close), or a more symmetric one within 0.03 eV of it, was closed into the superlattice, whose second interface is as cut. That was relaxed again when shaken, and with the potential's likeliest vacancies and extra Rh atoms. Nothing there was over 0.05 eV lower.", "known_errors": "On the same structures of nine interfaces with small repeats and no magnetic metal, two of them with compound wires, VASP's r²SCAN (with rVV10 for one), on other k-points, gave works of separation within 0.05 J/m², and within 1.4%, of our DFT code's. In 12 interfaces with elemental wires that were drawn at random, and in five on SiO2, further anneals of twice the length, from another seed, found no form over 0.05 eV lower. No conductor's thickness was tested. A real liner is often amorphous, off its formula, oxidised or mixed with the wire, and a small cell has no widely spaced misfit dislocations.", "lab_check": "This sort missed its lab check, of works of adhesion. Differences between pairs were off by 1.35 J/m², or 143% of their measured size. Ours was the weakest of the one to three interfaces that we calculated for a pair. Those are at 0 K, and their bare faces can be far more reactive than real ones, while most measurements were made hot.", "doubts": ["Some of these results are doubtful; see the notes after them."], "works": {"about": "The work of adhesion parts the two materials, and leaves a perfect face of Rh. It's also the work of separation. The last work parts the wire itself, and leaves its 13 nearest atoms in the cell on the partner, in the nearest minimum.", "work_of_adhesion_J_m2": {"r²SCAN+rVV10": 0.61, "r²SCAN": 0.12, "rev-vdW-DF2": 0.44, "RPBE+D4": 1.0}, "work_of_parting_within_the_wire_J_m2": {"r²SCAN+rVV10": 5.23, "r²SCAN": 4.59, "rev-vdW-DF2": 4.86, "RPBE+D4": 6.33}, "weaker_cut_by_the_works_of_separation_and_of_parting": {"between the materials": ["r²SCAN+rVV10", "r²SCAN", "rev-vdW-DF2", "RPBE+D4"]}}, "r²SCAN+rVV10": {"surface_cells_of_wire_and_partner": [13, 16], "angle_between_their_shortest_lattice_vectors_deg": 13.9, "wire_strain_percent": 0, "partner_principal_strains_percent": [-1.6, -1.6], "wire_thickness_A": 15.8, "partner_thickness_A": 6.4, "wire_atoms_in_a_full_layer": 13, "wire_atoms_added_at_the_interface": 0, "wires_outer_layers": [{"atoms": 13, "spacing_from_the_partners_first_layer_A": 3.16}], "pairs_across_the_interface": {"Rh-C": {"shortest_A": 2.91}}, "layers": {"the wire's first layer": {"Rh": {"atoms": 13, "bader_charge_e": -0.04, "range_of_heights_A": 0.03}}, "the partner's first layer": {"C": {"atoms": 32, "bader_charge_e": 0.0, "range_of_heights_A": 0.4}}, "the wire's middle": {"Rh": {"atoms": 13, "bader_charge_e": -0.01}}}, "work_functions_of_the_bare_faces_eV": {"wire": 5.23}, "sum_of_the_sizes_of_the_atoms_moments_muB": {"joined": 0.0, "parted between the materials": 4.1, "parted within the wire": 10.5}, "with_more_or_fewer_of_the_wires_atoms": {"about": "These are on the relaxations' mesh, with atoms taken from or given to bulk Rh. The search's slabs have only about 8 Å of the wire, with a free face, and could slide and rebuild. The defects began in the wire's first two layers, and were relaxed with the period and the second interface held, so the two can differ.", "lowest_formation_energy_found_in_the_superlattice_eV": {"vacancy": 1.14, "extra atom": 1.13}, "lowest_slab_found_by_atoms_added_eV": {"-3": 1.82, "-2": 1.57, "-1": 0.87, "0": 0.0, "+1": 1.35, "+2": 1.76}}}, "structure": {"about": "The superlattice's repeat, relaxed in r²SCAN+rVV10, in Å. The interface is at z = 11.10, with the wire below it, and x is the wire's [-101].", "cell": [[9.375, 2.32, 0.0], [-6.696, 6.959, 0.0], [0.0, 0.0, 22.198]], "atoms": ["Rh -1.687 5.619 0.801", "Rh 0.992 5.618 0.801", "Rh -0.347 7.938 0.801", "Rh -0.349 3.305 0.806", "Rh 3.677 0.978 0.806", "Rh 5.012 3.300 0.806", "Rh 3.670 5.615 0.806", "Rh 2.327 7.933 0.806", "Rh -3.028 3.300 0.806", "Rh -4.365 5.617 0.809", "Rh 0.992 0.979 0.809", "Rh 2.332 3.300 0.809", "Rh 7.687 3.299 0.809", "Rh 5.010 4.845 2.998", "Rh -0.349 4.843 2.999", "Rh -1.687 7.167 2.999", "Rh 0.994 7.164 2.999", "Rh -3.025 4.849 3.000", "Rh 2.327 4.844 3.000", "Rh 6.352 2.523 3.000", "Rh 3.667 2.526 3.005", "Rh 3.672 7.167 3.005", "Rh -1.685 2.523 3.005", "Rh -4.366 7.167 3.006", "Rh 0.990 2.523 3.006", "Rh 9.030 2.525 3.006", "Rh -3.024 6.391 5.200", "Rh 0.992 4.073 5.200", "Rh 0.991 8.710 5.200", "Rh -1.687 4.072 5.201", "Rh -0.347 6.391 5.201", "Rh 5.010 1.753 5.201", "Rh 3.671 4.073 5.201", "Rh 2.332 6.391 5.201", "Rh 6.347 4.072 5.201", "Rh 5.010 6.390 5.201", "Rh 2.332 1.754 5.203", "Rh -5.703 6.390 5.203", "Rh -0.349 1.752 5.203", "Rh 0.992 0.979 7.363", "Rh -0.347 3.298 7.366", "Rh 3.670 0.979 7.366", "Rh 2.331 7.938 7.366", "Rh 2.333 3.298 7.368", "Rh 7.688 3.300 7.368", "Rh -4.367 5.617 7.368", "Rh -1.688 5.617 7.369", "Rh 0.994 5.617 7.369", "Rh -0.347 7.940 7.369", "Rh 5.010 3.300 7.373", "Rh 3.672 5.617 7.373", "Rh -3.028 3.298 7.373", "Rh -0.353 4.846 9.514", "Rh -1.683 7.169 9.514", "Rh 0.994 7.159 9.514", "Rh 0.986 2.522 9.517", "Rh 9.033 2.522 9.517", "Rh -4.365 7.171 9.517", "Rh 2.323 4.837 9.521", "Rh 6.360 2.522 9.521", "Rh -3.029 4.856 9.521", "Rh 3.671 2.522 9.523", "Rh 3.667 7.166 9.523", "Rh -1.684 2.528 9.523", "Rh 5.010 4.845 9.541", "C 5.010 4.845 12.454", "C 3.666 5.234 12.527", "C 5.345 3.487 12.527", "C -3.357 3.494 12.527", "C 2.663 4.267 12.604", "C -3.692 4.847 12.604", "C 6.683 3.101 12.604", "C 3.333 6.587 12.605", "C 4.340 2.522 12.605", "C -2.018 3.107 12.605", "C 2.999 2.911 12.616", "C -5.035 5.233 12.616", "C -1.685 1.751 12.616", "C 1.997 1.946 12.696", "C -5.369 6.584 12.696", "C -0.348 1.366 12.696", "C 2.332 0.592 12.709", "C 0.657 2.333 12.709", "C 9.361 2.332 12.709", "C 4.675 1.172 12.738", "C -1.017 4.072 12.738", "C 1.996 6.971 12.738", "C -2.690 5.810 12.739", "C 7.016 1.752 12.739", "C 1.328 4.654 12.739", "C -3.025 7.163 12.750", "C 0.323 3.687 12.750", "C 1.660 8.324 12.750", "C -1.351 5.424 12.802", "C -0.683 7.745 12.802", "C 0.993 6.006 12.802", "C -0.347 6.391 12.857", "C 3.663 5.233 15.655", "C 5.347 3.485 15.655", "C -3.356 3.497 15.655", "C 4.000 3.873 15.656", "C 4.673 6.205 15.656", "C 6.356 4.457 15.656", "C 5.680 2.144 15.910", "C 2.336 5.615 15.910", "C -2.361 4.456 15.910", "C 3.005 2.914 15.913", "C 4.340 7.546 15.913", "C 7.684 4.075 15.913", "C 4.676 1.186 16.094", "C -1.030 4.066 16.094", "C 8.012 2.727 16.094", "C 1.674 3.304 16.094", "C 2.008 6.963 16.094", "C -4.032 6.185 16.094", "C -2.700 5.798 16.105", "C 7.012 1.767 16.105", "C 1.343 4.650 16.105", "C 3.344 1.572 16.113", "C 3.008 7.923 16.113", "C -0.698 2.720 16.113", "C -1.700 6.785 16.354", "C -0.012 5.023 16.354", "C 0.670 7.366 16.354", "C 2.346 0.584 16.370", "C 0.657 2.349 16.370", "C 9.347 2.323 16.370", "C -0.347 6.391 16.391", "C 0.992 0.979 16.419", "Rh -0.329 4.842 18.623", "Rh -1.699 7.150 18.623", "Rh 0.985 7.182 18.623", "Rh 9.034 2.502 18.628", "Rh -4.348 7.182 18.628", "Rh 0.968 2.531 18.628", "Rh -3.027 4.827 18.697", "Rh 2.348 4.853 18.697", "Rh 6.334 2.536 18.697", "Rh -1.703 2.513 18.700", "Rh 3.668 2.546 18.700", "Rh 3.690 7.157 18.700", "Rh 5.010 4.845 18.724", "Rh -0.347 6.391 20.822", "Rh -3.034 6.402 20.824", "Rh 0.987 4.060 20.824", "Rh 1.005 8.713 20.824", "Rh -1.676 4.080 20.833", "Rh 5.012 1.739 20.833", "Rh 2.319 6.396 20.833", "Rh 3.661 4.063 20.842", "Rh 6.361 4.067 20.842", "Rh 5.007 6.404 20.842", "Rh -5.707 6.400 20.844", "Rh -0.338 1.750 20.844", "Rh 2.325 1.745 20.844"]}, "notes_on_the_results": {"doubts": ["For the superlattice our DFT code warned of dispersion_reference_change (in RPBE+D4) and unconfirmed_nonmagnetic_state (in r²SCAN).", "For the parted cell our DFT code warned of dispersion_reference_change (in RPBE+D4).", "For the cell that is parted in the wire our DFT code warned of dispersion_reference_change (in RPBE+D4)."]}, "run_times": ["search for the interface's forms with the learned potentials PET-MAD-XS and PET-MAD, 2 runs (116 atoms): 1,155 to 1,465 s each on 16 vCPUs (AMD EPYC).", "r²SCAN+rVV10 relaxation of a bulk crystal, in our DFT code, 2 runs (4 atoms): 8 to 10 s each on 8 vCPUs (AMD EPYC).", "r²SCAN+rVV10 relaxation, in our DFT code, 8 runs (113 to 118 atoms): 73 to 344 s each on 16 vCPUs (AMD EPYC).", "anneals by molecular dynamics, and relaxations with a learned potential, and not DFT, 4 runs (115 to 116 atoms): 272 to 381 s each on one shared H100.", "r²SCAN+rVV10 relaxation, in our DFT code, 17 runs (115 to 156 atoms): 10 to 74 s each on one H200.", "r²SCAN+rVV10 relaxation, in our DFT code, 2 runs (116 to 154 atoms): 24 to 26 s each on one H100.", "r²SCAN+rVV10 single point, in our DFT code, 7 runs (116 to 155 atoms): 7 to 319 s each on one H200.", "search for the second interface's translation with the learned potential PET-MAD (155 atoms): 109 s on 8 vCPUs (AMD EPYC).", "search for vacancies and extra atoms with the learned potential PET-MAD (155 atoms): 261 s on 16 vCPUs (AMD EPYC).", "r²SCAN relaxation of a bulk crystal, in our DFT code (4 atoms): 9 s on 8 vCPUs (AMD EPYC).", "r²SCAN single point, in our DFT code, 3 runs (155 atoms): 93 to 182 s each on one H200.", "rev-vdW-DF2 relaxation of a bulk crystal, in our DFT code (4 atoms): 10 s on 8 vCPUs (AMD EPYC).", "rev-vdW-DF2 single point, in our DFT code, 3 runs (155 atoms): 26 to 56 s each on one H200.", "RPBE+D4 relaxation of a bulk crystal, in our DFT code (4 atoms): 9 s on 8 vCPUs (AMD EPYC).", "RPBE+D4 single point, in our DFT code, 3 runs (155 atoms): 28 to 52 s each on one H200."]}